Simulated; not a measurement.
{"formula": "NiIr4In5", "space_group": "P4/mmm", "property": "plasma frequency and Fermi velocity", "method": {"name": "r²SCAN", "program": "The DFT code and BoltzTraP2 26.3.1", "known_error": "In our tests on 28 metals, its plasma frequencies missed the measured ones by 13% in the median and were mostly too high, most of all in the magnets Fe and FeSn, at 1.7 and 2.6 times the measured."}, "notes": ["BoltzTraP2 interpolated the bands from 144 irreducible k-points. The sums over the Fermi surface are at 300 K, without spin–orbit coupling. The plasma frequency is Drude's, unscreened. All electrons are taken to have one mean free path λ, which isn't calculated. Correlations that make electrons heavier are left out."], "structure": {"cell": {"a": 3.078, "c": 17.364}, "sites": [["Ni", "1a", 0, 0, 0], ["Ir", "2g", 0, 0, 0.1934], ["Ir", "2g", 0, 0, 0.3979], ["In", "1d", 0.5, 0.5, 0.5], ["In", "2h", 0.5, 0.5, 0.0933], ["In", "2h", 0.5, 0.5, 0.2964]], "relaxed_in": "r²SCAN", "starting_structure": "a guess, made by putting other elements into a known structure and scaling its cell"}, "values": {"plasma_frequency_eV": 5.26, "rms_fermi_velocity_1e5_m_per_s": 6.85, "resistivity_times_mean_free_path_1e-16_ohm_m2": 13.6, "lowest_plasma_frequency_eV": 4.96, "highest_plasma_frequency_eV": 5.82, "resistivity_times_mean_free_path_along_best_axis_1e-16_ohm_m2": 11.4, "resistivity_times_mean_free_path_along_worst_axis_1e-16_ohm_m2": 15.1}, "ground_state": {"method": "r²SCAN", "program": "dft", "energy_above_hull_meV_per_atom": 77, "magnetic_order": "none"}, "notes_on_the_results": {"notes": ["The plasma frequency is 4.96 eV in the ab plane and 5.82 along c, with a root mean square of 5.26. On their own k-mesh, these sums have 0.37 states per eV and atom at the Fermi level.", "The resistivity times λ is 15.1 × 10⁻¹⁶ Ω m² in the ab plane and 11.4 along c, with a harmonic mean of 13.6."]}, "run_times": {"this_property": ["r²SCAN single point with band energies (10 atoms, 324 k-points, bands at 63 k-points): 22 s on 4 vCPUs (AMD EPYC).", "r²SCAN single point with band energies, 2 runs (10 atoms, 324 k-points): 9 s (bands at 144 k-points) and 18 s (bands at 320 k-points) on 16 vCPUs (AMD EPYC).", "BoltzTraP2, band interpolation and Boltzmann transport, 2 runs (10 atoms, 11 bands): 18 s (144 irreducible k-points) and 19 s (63 irreducible k-points) on 4 vCPUs (AMD EPYC).", "Together these used 11 vCPU-minutes."]}}